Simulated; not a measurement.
{"material": "R-3m Y₂C(0001) on P4₂/mnm ZnF₂(100)", "family": "metals on semiconductors and insulators", "design": {"substrate": "ZnF2", "film": "Y2C", "fit": 1}, "method": "One abrupt interface between two stoichiometric slabs in vacuum, at 0 K, with the film strained to the substrate. Indices are on the axes of each space group's standard setting. Each crystal was relaxed beforehand in r²SCAN+rVV10 in VASP. The learned potential PET-MAD ranked its faces and endings, and with D3 chose the arrangement, and but for magnetic metals and some other magnets set the film's thinning and inner displacements and each slab's far face, which DFT holds as they are. r²SCAN+rVV10 in our DFT code (PAW, 480 eV, dipole correction) relaxed up to 6 Å on each side of the interface, and the same atoms of each slab alone, for up to three pairs of endings. The values are those of the pair with the highest work of separation less the cost of its two cuts, which is the potential's less what the bare slabs gain in DFT. Band edges are those of the unstrained bulk crystals in HSE06, plus any spin–orbit shift from r²SCAN in VASP, lined up by the atoms' potentials in each slab's middle, and followed to the interface along any field there.", "check_against_measurements": {"summary": "The barriers were compared with published measurements on 249 pairs, whatever face was measured and with a pair's two barriers related by its measured gap, and were 0.45 eV off for electrons and 0.53 for holes (root mean square), with the largest misses on wide gaps. Their differences between two substrates under one metal beat predicting none, though for electrons only narrowly without the gaps of over 5 eV, but those between two metals on one substrate didn't: they were 0.44 eV off against 0.38, though 70% of those measured at 0.2 eV or more had the right sign. The works were compared with those of 62 pairs, mostly from liquid drops on ceramics or glass and then raised by 28% (the median by which the solid metals' calculated surface energies exceed their liquids' measured surface tensions), and were 0.76 J/m² too high on average, most of all on nitrides, SiC and diamond, and their differences were worse than predicting none (1.04 against 0.54 J/m²). The dipole is unchecked. Where two metals' barriers were calculated to differ by 0.65 eV or more, the measured difference was typically a third of that, so a ranking of metals is the calculation's, and may not hold in real contacts. The 25 electron barriers that were calculated at 0.6 eV or less, with 1.5 eV or more for holes, were 0.5 eV too low on average. About a fifth of the library was added after this comparison: most of its magnets, ordered alloys and semimetals, every crystal of over 24 atoms, and those with Pr, Nd or a noble gas. Eleven electron barriers with those metals, seven of them Cr's, were then 0.77 eV off, or 0.43 without Cr on BN, which was 2.2 eV too low. Three more were stopped unfinished.", "properties": {"electron barrier": {"bar": "missed, with an error in a change of substrate of 0.63 eV, against a bar of 0.40 and 1.31 for predicting no change", "least_change_taken_as_resolved": "0.65 eV"}, "hole barrier": {"bar": "missed, with an error in a change of substrate of 0.80 eV, against a bar of 0.40 and 1.71 for predicting no change", "least_change_taken_as_resolved": "0.8 eV"}}, "failed": {"a barrier's change between two metals on one substrate": "an error of 0.44 eV, against a bar of 0.40 and 0.38 for predicting no change", "work of separation": "an error in a change of 1.04 J/m², against a bar of 0.45 and 0.54 for predicting no change"}}, "known_limit": "Against measurements of liquid metals on crystals with a gap, this method's works of separation did worse than predicting no change. They are those of ideal, clean faces, and can be many times the measured ones, above all on diamond, SiC and nitrides.", "warnings": ["Nothing tests how far the two crystals would react in time, or whether this interface could be grown. Other faces, endings or oxygen contents can give very different values."], "caution": "Some of these results are doubtful; see the notes after them.", "substrate": {"formula": "ZnF2", "space_group": "P4_2/mnm", "lattice_lengths_A": [4.683, 4.683, 3.132], "face": "(100)", "cells_in_the_ending": 1, "outer_planes_before_relaxing": "F, Zn at 0.9 Å, F at 1.8 Å, F at 2.3 Å", "on_the_relaxed_bare_face": "each element's outermost atom lies at a depth of 0.0 Å for F and 1.0 Å for Zn", "hse06_gap_eV": 6.15, "r2scan_rvv10_gap_without_spin_orbit_coupling_eV": 4.2, "spin_orbit_coupling_included": true, "bare_ionisation_energy_eV": 10.44, "bare_electron_affinity_eV": 4.29}, "film": {"formula": "Y2C", "space_group": "R-3m", "lattice_lengths_A": [3.61, 3.61, 18.305], "face": "(0001)", "cells_in_the_ending": 1, "outer_planes_before_relaxing": "Y, C at 1.3 Å, Y at 2.7 Å", "on_the_relaxed_bare_face": "each element's outermost atom lies at a depth of 0.0 Å for Y and 1.2 Å for C", "note": "The lattice lengths are the unstrained crystal's, and the bare levels the strained film's.", "bare_work_function_eV": 3.93}, "fit": "5 cells of Y₂C(0001) on 4 of ZnF₂(100), with [10-10] along [001], in 58.7 Å² and 126 atoms; the film is strained by +3.8% and +0.2% in the plane and −1.1% along its normal", "values": {"electron_barrier_eV": 0.24, "hole_barrier_eV": 5.92, "work_of_separation_J_per_m2": 2.91, "shortest_distance_across_A": 2.22, "interface_dipole_eV": -0.59}, "standard_errors": {"electron_barrier_eV": 0.2, "hole_barrier_eV": 0.2, "interface_dipole_eV": 0.2}, "definitions": {"electron_barrier_eV": "The substrate's conduction edge less the Fermi level.", "hole_barrier_eV": "The Fermi level less the substrate's valence edge.", "work_of_separation_J_per_m2": "The energy to part the interface into two relaxed slabs, with the film still strained.", "shortest_distance_across_A": "The shortest distance between an atom of the substrate and one of the film.", "interface_dipole_eV": "How far joining raises the film's levels against the substrate's, from where a common vacuum level puts them.", "standard_errors": "Rough allowances for tied endings, a field in a slab, charge in r²SCAN's bands or a semimetal's gap on the k-mesh. They aren't statistical, and leave out the method's own error."}, "search": ["the learned potential PET-MAD, with D3's dispersion, relaxed 32 placings, and has a work of separation of 3.23 J/m² for this one", "ZnF₂ ends, before relaxing and in one cell of its face, in F, Zn at 0.9 Å, F at 1.8 Å, F at 2.3 Å", "Y₂C ends, before relaxing and in one cell of its face, in Y, C at 1.3 Å, Y at 2.7 Å"], "other_endings": [], "bonding": "shortest distance across 2.22 Å (Y–F, the film's atom first); contacts within 1.17 times their covalent radii and 0.7 Å of both atoms' shortest: Y–F 22.2 per nm² at 2.22–2.50 Å", "structure": {"cell_A": [[-6.264, 0.0, 0.0], [-3.132, -9.366, 0.0], [0.0, 0.0, 43.2]], "symbols": "F Zn F F Zn F F Zn F F Zn F F Zn F F Zn F F Zn F F Zn F F Zn F F Zn F F Zn F F Zn F F Zn F F Zn F F Zn F F Zn F F Zn F F Zn F F Zn F F Zn F F Zn F F Zn F F Zn F F Zn F F Zn F F Zn F F Zn F F Zn F F Zn F F Zn F F Zn F F Zn F Y C Y Y C Y Y C Y Y C Y Y C Y Y C Y Y C Y Y C Y Y C Y Y C Y", "substrate_atoms": 96, "positions_from_the_learned_potential_A": [[-6.27, -2.96, 6.87], [-4.7, -2.38, 7.84], [-6.27, -1.31, 8.72], [-4.7, -3.71, 9.33], [-6.26, -4.68, 10.22], [-4.7, -0.94, 11.12], [-6.26, -3.27, 11.66], [-4.7, -2.34, 12.56], [-6.26, -1.42, 13.49], [-4.7, -3.76, 13.98], [-6.26, -4.68, 14.9], [-4.7, -0.92, 15.83], [-6.26, -3.26, 16.32], [-4.7, -2.34, 17.25], [-6.26, -1.42, 18.17], [-4.7, -3.76, 18.66], [-6.26, -4.68, 19.59], [-4.72, -0.89, 20.5], [-6.29, -3.36, 21.19], [-4.67, -2.32, 21.78], [-6.09, -1.65, 23.02], [-4.55, -5.43, 25.11], [-6.52, -5.81, 24.85], [-3.25, -3.99, 26.49], [-3.14, -2.96, 6.87], [-1.57, -2.38, 7.84], [-3.13, -1.31, 8.72], [-1.56, -3.71, 9.33], [-3.13, -4.68, 10.22], [-1.56, -0.94, 11.12], [-3.13, -3.27, 11.66], [-1.57, -2.34, 12.56], [-3.13, -1.42, 13.49], [-1.57, -3.76, 13.98], [-3.13, -4.68, 14.9], [-1.57, -0.92, 15.83], [-3.13, -3.26, 16.32], [-1.57, -2.34, 17.25], [-3.13, -1.42, 18.17], [-1.57, -3.76, 18.66], [-3.13, -4.68, 19.59], [-1.52, -0.97, 20.57], [-3.12, -3.34, 21.18], [-1.57, -2.32, 22.04], [-3.16, -1.17, 22.69], [-2.3, -3.14, 23.9], [-2.52, -5.1, 24.48], [-6.43, -2.35, 26.43], [-6.27, -7.64, 6.87], [-4.7, -7.06, 7.84], [-6.27, -6.0, 8.72], [-4.7, -8.39, 9.33], [-6.26, -9.36, 10.22], [-4.7, -5.62, 11.12], [-6.26, -7.96, 11.66], [-4.7, -7.02, 12.56], [-6.26, -6.1, 13.49], [-4.7, -8.44, 13.98], [-3.13, 0.0, 14.9], [-4.7, -5.61, 15.83], [-6.26, -7.95, 16.32], [-4.7, -7.02, 17.25], [-6.26, -6.1, 18.17], [-4.7, -8.44, 18.66], [-3.13, 0.0, 19.59], [-4.71, -5.54, 20.54], [-6.22, -8.01, 21.09], [-4.66, -6.98, 21.85], [-6.13, -6.4, 23.01], [-1.22, -0.46, 25.03], [-3.06, -1.28, 24.7], [-3.22, -7.84, 26.42], [-3.14, -7.64, 6.87], [-7.83, -7.06, 7.84], [-3.13, -6.0, 8.72], [-7.83, -8.39, 9.33], [-3.13, -9.36, 10.22], [-7.83, -5.62, 11.12], [-3.13, -7.96, 11.66], [-7.83, -7.02, 12.56], [-3.13, -6.1, 13.49], [-7.83, -8.44, 13.98], [0.0, 0.0, 14.9], [-7.83, -5.61, 15.83], [-3.13, -7.95, 16.32], [-7.83, -7.02, 17.25], [-3.13, -6.1, 18.17], [-7.83, -8.44, 18.66], [0.0, 0.0, 19.59], [-7.81, -5.64, 20.6], [-3.18, -8.0, 21.11], [-7.83, -7.12, 21.96], [-3.16, -5.96, 22.8], [-8.21, -8.22, 23.58], [-5.37, -0.52, 24.53], [-5.87, -7.43, 26.01], [-4.38, -6.02, 36.33], [-3.34, -7.89, 35.07], [-2.29, -6.01, 33.69], [-3.3, -7.87, 30.14], [-2.25, -6.01, 28.8], [-4.29, -6.04, 27.37], [-7.51, -7.89, 36.33], [-3.34, -0.39, 35.07], [-5.42, -7.89, 33.69], [-3.28, -0.38, 30.07], [-5.37, -7.88, 28.91], [-7.49, -7.85, 27.45], [-4.38, -2.27, 36.33], [-3.34, -4.14, 35.07], [-2.29, -2.27, 33.69], [-3.3, -4.14, 30.13], [-2.25, -2.25, 28.86], [-4.4, -2.31, 27.46], [-1.25, -0.4, 36.33], [-6.47, -2.27, 35.07], [-5.42, -0.39, 33.69], [-6.43, -2.23, 30.15], [-5.4, -0.38, 28.8], [-1.12, -0.34, 27.38], [-7.51, -4.14, 36.33], [-6.47, -6.01, 35.07], [-5.42, -4.14, 33.69], [-6.41, -6.0, 30.08], [-5.39, -4.13, 28.84], [-7.5, -4.01, 27.49]], "relaxed_positions_A": [[-6.27, -2.96, 6.87], [-4.7, -2.38, 7.84], [-6.27, -1.31, 8.72], [-4.7, -3.71, 9.33], [-6.26, -4.68, 10.22], [-4.7, -0.94, 11.12], [-6.26, -3.27, 11.66], [-4.7, -2.34, 12.56], [-6.26, -1.42, 13.49], [-4.7, -3.76, 13.98], [-6.26, -4.68, 14.9], [-4.7, -0.92, 15.83], [-6.26, -3.26, 16.32], [-4.7, -2.34, 17.25], [-6.26, -1.42, 18.17], [-4.7, -3.76, 18.66], [-6.26, -4.68, 19.59], [-4.71, -0.95, 20.43], [-6.28, -3.37, 21.17], [-4.67, -2.3, 21.83], [-6.12, -1.63, 22.98], [-4.57, -5.41, 25.01], [-6.57, -5.76, 24.79], [-3.22, -4.01, 26.41], [-3.14, -2.96, 6.87], [-1.57, -2.38, 7.84], [-3.13, -1.31, 8.72], [-1.56, -3.71, 9.33], [-3.13, -4.68, 10.22], [-1.56, -0.94, 11.12], [-3.13, -3.27, 11.66], [-1.57, -2.34, 12.56], [-3.13, -1.42, 13.49], [-1.57, -3.76, 13.98], [-3.13, -4.68, 14.9], [-1.57, -0.92, 15.83], [-3.13, -3.26, 16.32], [-1.57, -2.34, 17.25], [-3.13, -1.42, 18.17], [-1.57, -3.76, 18.66], [-3.13, -4.68, 19.59], [-1.54, -0.99, 20.53], [-3.14, -3.34, 21.14], [-1.58, -2.32, 22.07], [-3.19, -1.14, 22.68], [-2.32, -3.14, 23.82], [-2.56, -5.03, 24.48], [-6.45, -2.4, 26.37], [-6.27, -7.64, 6.87], [-4.7, -7.06, 7.84], [-6.27, -6.0, 8.72], [-4.7, -8.39, 9.33], [-6.26, -9.36, 10.22], [-4.7, -5.62, 11.12], [-6.26, -7.96, 11.66], [-4.7, -7.02, 12.56], [-6.26, -6.1, 13.49], [-4.7, -8.44, 13.98], [-3.13, 0.0, 14.9], [-4.7, -5.61, 15.83], [-6.26, -7.95, 16.32], [-4.7, -7.02, 17.25], [-6.26, -6.1, 18.17], [-4.7, -8.44, 18.66], [-3.13, 0.0, 19.59], [-4.7, -5.61, 20.45], [-6.22, -8.01, 21.06], [-4.65, -6.97, 21.85], [-6.14, -6.32, 22.92], [-1.2, -0.43, 24.97], [-3.08, -1.2, 24.76], [-3.23, -7.86, 26.37], [-3.14, -7.64, 6.87], [-7.83, -7.06, 7.84], [-3.13, -6.0, 8.72], [-7.83, -8.39, 9.33], [-3.13, -9.36, 10.22], [-7.83, -5.62, 11.12], [-3.13, -7.96, 11.66], [-7.83, -7.02, 12.56], [-3.13, -6.1, 13.49], [-7.83, -8.44, 13.98], [0.0, 0.0, 14.9], [-7.83, -5.61, 15.83], [-3.13, -7.95, 16.32], [-7.83, -7.02, 17.25], [-3.13, -6.1, 18.17], [-7.83, -8.44, 18.66], [0.0, 0.0, 19.59], [-7.82, -5.67, 20.53], [-3.18, -8.03, 21.09], [-7.83, -7.11, 21.98], [-3.15, -5.96, 22.75], [-8.16, -8.22, 23.55], [-5.44, -0.49, 24.57], [-5.93, -7.32, 25.93], [-4.36, -6.08, 36.05], [-3.32, -7.95, 34.79], [-2.27, -6.08, 33.41], [-3.28, -7.91, 30.09], [-2.22, -6.06, 28.73], [-4.27, -6.06, 27.32], [-7.49, -7.95, 36.05], [-3.32, -0.46, 34.79], [-5.4, -7.95, 33.41], [-3.24, -0.42, 30.03], [-5.35, -7.91, 28.83], [-7.47, -7.92, 27.42], [-4.36, -2.33, 36.05], [-3.32, -4.2, 34.79], [-2.27, -2.33, 33.41], [-3.28, -4.19, 30.1], [-2.22, -2.31, 28.84], [-4.38, -2.32, 27.42], [-1.22, -0.46, 36.05], [-6.45, -2.33, 34.79], [-5.4, -0.46, 33.41], [-6.39, -2.27, 30.13], [-5.35, -0.44, 28.74], [-1.1, -0.4, 27.31], [-7.49, -4.2, 36.05], [-6.45, -6.08, 34.79], [-5.4, -4.2, 33.41], [-6.39, -6.05, 30.04], [-5.37, -4.19, 28.77], [-7.48, -4.05, 27.49]], "largest_force_eV_per_A": 0.062}, "notes_on_the_results": {"warnings": ["The Fermi level has reached r²SCAN's own conduction band, whose carriers hold it back, so the barriers are less sure. The edges are read just behind the relaxed atoms.", "The joined cell has rearranged, moving an atom of F in ZnF₂ by 3.6 Å, and another search could end elsewhere.", "The crystals have begun to react or mix, and the values include that. These atoms have lost at least half of their shortest bonds to their own crystal, and are bonded to the other: 4 F of ZnF₂ (from Zn to Y)."]}, "run_times": ["structure search with the learned potential PET-MAD and D3 (126 atoms): 434 s on 16 vCPUs (AMD EPYC).", "r²SCAN+rVV10 potentials and edges of a bulk crystal in our DFT code (6 atoms): 5 s on 16 vCPUs (AMD EPYC).", "HSE06 band edges of a bulk crystal in our DFT code (6 atoms): 7 s on 16 vCPUs (AMD EPYC).", "r²SCAN+rVV10 relaxation of a slab in our DFT code, 2 runs (96 to 126 atoms): 92 to 354 s each on 16 vCPUs (AMD EPYC, Intel Xeon).", "r²SCAN+rVV10 single point of a slab in our DFT code, 2 runs (96 to 126 atoms): 192 to 217 s each on 16 vCPUs (AMD EPYC, Intel Xeon).", "r²SCAN+rVV10 relaxation of a slab in our DFT code (30 atoms): 145 s on 16 vCPUs (AMD EPYC).", "r²SCAN+rVV10 single point of a slab in our DFT code (30 atoms): 55 s on 16 vCPUs (AMD EPYC)."]}